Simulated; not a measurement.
{"subject": "Segregation of C to the Σ9 (221)[1-10] symmetric tilt boundary of Cu (fcc)", "series": ["Guests at the Σ9 (221)[1-10] symmetric tilt boundary of Cu (fcc), in which the guest changes", "C at the grain boundaries of Cu (fcc), in which the boundary changes", "C at the Σ9 (221)[1-10] symmetric tilt boundary of fcc metals, in which the host changes"], "method": "Plane-wave PAW r²SCAN, at a cutoff of 450 eV, with no spin–orbit coupling, zero-point energy or entropy. The periodic cell has 160 sites and one guest for every 0.77 nm² of the boundary, 9.1 Å from its images. Its size is fixed, and its second boundary, whose atoms are held, is 12.2 Å away. The learned potential PET-MAD proposed forms at the boundary from 56 starts. r²SCAN relaxed 7 of those forms, mostly the likeliest to be lowest. The perfect crystal, in a cell of 108 sites, was searched likewise. The starts had the guest both on sites and in holes, and an atom that it replaces goes to the perfect crystal. A guest beside a vacancy wasn't tried, and a large one may lie lower there. Relaxations ran to 0.015 eV/Å, looser than the program's default, on 5 k-points with a Gaussian smearing of 0.25 eV. Each energy is a single point on 31 k-points, at a smearing of 0.15 eV, with a search for lower electronic states, extrapolated to no smearing. In those the program solves a few k-points and interpolates to the rest, which isn't its default, and the search's trials take a coarser mesh. The other cells' meshes are about as dense. The other methods are such single points on r²SCAN's lowest structures, scaled to their own volume of Cu: PBEsol (390 eV, lengths × 0.9964) and RPBE (390 eV, lengths × 1.0269). Neighbours are an element's atoms up to 1.25 times as far as its nearest. A segregation energy is a form's energy less that of the guest's lowest form in the perfect crystal, so a negative one means that the boundary binds it. Whether the guest would dissolve or precipitate isn't tested.", "known_errors": "In our tests on 14 cases in metals, twice the area moved the lowest segregation energy by 0.04 eV on average (6% of the mean size, and at most 0.20 eV), and the change in the work of separation by 0.05 eV on average (5% of the mean size, and at most 0.39 eV). Harder searches on other potentials found a form over 0.05 eV lower, in the bulk or at the boundary, in none of 40 random cases, and on the faces in 1 of 40.", "lab_check": "This sort missed its lab check, of segregation energies in metals. Differences between guests' enthalpies in one metal were off by 0.43 eV, or 139% of their measured size. The median of three of our higher-energy boundaries stood for a polycrystal. Ours is the lowest site's energy at 0 K, while a measurement is made hot, and averages over many sites.", "clean_boundary": {"method": "r²SCAN", "crystal": "fcc", "sigma": 9, "disorientation_deg": 38.94, "energy_J_m2": 0.876, "excess_volume_A": 0.25, "work_of_separation_J_m2": 2.66, "roomiest_hole_radius_A": 1.96, "roomiest_hole_radius_in_the_bulk_A": 1.79, "repeat_in_coincidence_cells": 1, "found_by": "A search of 1,177 trials on interatomic potentials, ranked by the learned PET-MAD, varied the grains' slide, the boundary's number of atoms and its repeat, at the crystal's composition. r²SCAN relaxed the lowest candidates, and this is the lowest of those that ended soundly, or the simplest that ties with it."}, "in_the_perfect_crystal": [{"form": "interstitial", "r²SCAN": {"nearest_site_of_the_clean_cell_A": 1.79, "guest_to_neighbours_A": {"Cu": [1.9, 1.9, 1.91, 1.91, 1.91, 1.91]}, "guest_Voronoi_volume_A3": 6.9, "largest_move_of_the_host_A": 0.12, "guest_Bader_charge_e": -1.01}}, {"form": "off its site, with one Cu site left empty 1.6 Å away", "r²SCAN": {"site_without_the_guest": {"neighbours": "12 Cu at a mean 2.53 Å", "Voronoi_volume_A3": 11.4}, "guest_off_that_site_A": 1.55, "guest_to_neighbours_A": {"Cu": [1.89, 1.89, 1.89, 1.89, 2.04]}, "guest_Voronoi_volume_A3": 9.7, "largest_move_of_the_host_A": 0.09, "guest_Bader_charge_e": -0.89, "above_the_lowest_eV": 1.0}}], "at_the_boundary": [{"form": "interstitial, 0.5 Å from the plane", "such_places_per_nm2": 10.43, "r²SCAN": {"nearest_site_of_the_clean_cell_A": 1.85, "guest_to_neighbours_A": {"Cu": [1.97, 2.04, 2.04, 2.14, 2.14, 2.15, 2.24, 2.26]}, "guest_Voronoi_volume_A3": 8.1, "largest_move_of_the_host_A": 0.13, "guest_Bader_charge_e": -1.01, "segregation_energy_eV": -0.7}}, {"form": "interstitial, 0.6 Å from the plane", "such_places_per_nm2": 10.43, "r²SCAN": {"nearest_site_of_the_clean_cell_A": 1.6, "guest_to_neighbours_A": {"Cu": [1.91, 1.94, 2.02, 2.11, 2.11, 2.19, 2.19]}, "guest_Voronoi_volume_A3": 8.6, "largest_move_of_the_host_A": 0.31, "guest_Bader_charge_e": -0.95, "segregation_energy_eV": -0.37}}, {"form": "interstitial, 2.7 Å from the plane", "such_places_per_nm2": 10.43, "r²SCAN": {"nearest_site_of_the_clean_cell_A": 1.69, "guest_to_neighbours_A": {"Cu": [1.89, 1.9, 1.91, 1.91, 1.93, 1.93]}, "guest_Voronoi_volume_A3": 7.0, "largest_move_of_the_host_A": 0.2, "guest_Bader_charge_e": -1.02, "segregation_energy_eV": -0.16}}, {"form": "interstitial, 2.0 Å from the plane", "such_places_per_nm2": 10.43, "r²SCAN": {"nearest_site_of_the_clean_cell_A": 1.64, "guest_to_neighbours_A": {"Cu": [1.92, 1.92, 1.93, 1.94, 1.94, 1.95]}, "guest_Voronoi_volume_A3": 7.3, "largest_move_of_the_host_A": 0.31, "guest_Bader_charge_e": -0.99, "segregation_energy_eV": -0.1}}, {"form": "interstitial, 1.6 Å from the plane", "such_places_per_nm2": 10.43, "r²SCAN": {"nearest_site_of_the_clean_cell_A": 1.69, "guest_to_neighbours_A": {"Cu": [1.88, 1.88, 1.89, 1.9, 1.91, 1.91]}, "guest_Voronoi_volume_A3": 6.8, "largest_move_of_the_host_A": 0.2, "guest_Bader_charge_e": -1.02, "segregation_energy_eV": -0.08}}, {"form": "in place of Cu, on the plane", "such_places_per_nm2": 10.43, "r²SCAN": {"site_without_the_guest": {"neighbours": "10 Cu at a mean 2.47 Å", "Voronoi_volume_A3": 11.7}, "guest_off_that_site_A": 0.79, "guest_to_neighbours_A": {"Cu": [1.97, 1.98, 1.99, 2.06, 2.06, 2.23]}, "guest_Voronoi_volume_A3": 8.9, "largest_move_of_the_host_A": 1.08, "guest_Bader_charge_e": -0.94, "segregation_energy_eV": -0.06}}], "lowest_form": {"segregation_energy_eV": {"r²SCAN": -0.7, "PBEsol": -0.75, "RPBE": -0.42}, "agreement": "The methods agree on the sign. In r²SCAN, PBEsol and RPBE the boundary binds the guest. They span 0.33 eV, or 44% of the largest."}, "cohesion": {"method": "The cell is parted at the weakest cut that was found for the clean boundary (others may be as weak) by 13 Å of vacuum, with a dipole correction, and relaxed. The change in the work of separation is the guest's energy on the faces less that in its lowest form at the boundary (Rice and Wang's measure), so a positive one strengthens it and a negative one embrittles it. This is ideal brittle parting, with no plasticity, and it matters only as far as the guest gathers there. r²SCAN relaxed 5 of the potential's forms on the faces.", "lab_check": "This sort passed its lab check, of the sign of a guest's effect on cohesion in metals. Most of those measurements are loose, and the size of the change is unchecked.", "with_the_guest_in_its_lowest_form_on_or_just_under_either_face": {"form": "added, in the outermost plane of a face", "r²SCAN": {"guest_to_neighbours_A": {"Cu": [1.93, 1.99, 1.99, 2.01, 2.01]}, "largest_move_of_the_host_A": 0.35, "guest_Bader_charge_e": -0.92, "change_in_work_function_eV": 0.18, "segregation_energy_eV": -0.48}, "change_in_work_of_separation_eV_per_guest": {"r²SCAN": 0.23, "PBEsol": 0.29, "RPBE": 0.15}, "at_this_coverage": {"r²SCAN": {"J_m2": 0.05, "percent_of_the_clean_work": 1.8}}, "agreement": "The methods agree on the sign. In r²SCAN, PBEsol and RPBE it raises the work of separation of the boundary. They span 0.14 eV, or 48% of the largest."}, "with_the_guest_left_where_that_cut_finds_it": "the same form"}, "structure": {"about": "The lowest form at the boundary, relaxed in r²SCAN, in Å, from the guest outwards. The boundary is normal to z.", "cell": [[5.057, 7.585, 0.0], [-5.057, 7.585, 0.0], [0.0, 0.0, 24.346]], "atoms": "C 0.00 0.00 0.00; Cu -0.01 -0.64 1.87; Cu -1.28 -0.18 -1.57; Cu 1.28 -0.17 -1.58; Cu 1.28 1.37 1.03; Cu 0.00 1.86 -1.06; Cu -1.29 1.37 1.04; Cu 1.26 -1.85 0.10; Cu -1.28 -1.85 0.10; Cu 0.00 -2.40 -2.03; Cu 2.56 -0.64 1.81; Cu -2.58 -0.64 1.81; Cu 2.56 1.89 -1.05; Cu -2.57 1.89 -1.04; Cu -0.01 1.06 -3.39; Cu -0.01 3.60 0.56; Cu 1.26 0.62 3.56; Cu -1.29 0.62 3.56; Cu 1.25 -2.76 2.40; Cu -1.28 -2.76 2.40; Cu -0.01 2.68 2.89; Cu -0.01 -3.94 0.55; Cu 2.52 -2.38 -2.02; Cu -2.53 -2.38 -2.02; Cu -3.80 -0.19 -1.53; Cu 3.80 -0.19 -1.54; Cu 3.79 1.44 1.08; Cu -3.81 1.44 1.08; Cu 1.26 -1.10 -3.88; Cu -1.28 -1.10 -3.87; Cu 2.53 1.05 -3.36; Cu -2.54 1.05 -3.36; Cu 1.26 3.17 -2.71; Cu -1.27 3.17 -2.71; Cu -0.02 -1.49 4.18; Cu 2.53 3.62 0.56; Cu -2.55 3.63 0.55; Cu 2.50 2.68 2.89; Cu -2.53 2.69 2.88; Cu 2.51 -1.49 4.17; Cu -2.55 -1.49 4.16; Cu 3.78 0.62 3.53; Cu -3.81 0.62 3.53; Cu 1.26 -4.42 -2.72; Cu -1.27 -4.42 -2.72; Cu -0.01 -3.18 -4.48; Cu 3.78 -1.10 -3.86; Cu 1.24 4.82 2.38; Cu -3.80 -1.10 -3.86; Cu -1.27 4.82 2.39; Cu 0.00 5.20 -2.02; Cu -0.02 1.87 5.31; Cu -0.02 -4.88 2.91; Cu -0.01 0.18 -5.69; Cu 1.25 2.32 -5.12; Cu -1.28 2.32 -5.12; Cu 1.25 5.66 0.08; Cu -1.27 5.66 0.08; Cu 0.00 -5.72 -1.03; Cu 2.52 -3.18 -4.48; Cu -2.54 -3.18 -4.48; Cu 1.25 -0.22 5.95; Cu 1.25 -3.62 4.72; Cu -1.29 -0.22 5.95; Cu -1.29 -3.62 4.72; Cu 2.51 1.87 5.31; Cu -2.55 1.87 5.31; Cu 2.52 0.18 -5.68; Cu -2.54 0.18 -5.68; Cu -0.01 4.41 -4.47; Cu 1.25 3.97 4.71; Cu -1.28 3.97 4.71; Cu 1.25 -1.92 -6.26; Cu -1.28 -1.93 -6.27; Cu -0.02 -2.34 6.52; Cu 3.77 -0.22 5.93; Cu -3.81 -0.22 5.93; Cu -0.01 6.97 1.75; Cu -0.01 -6.54 -3.35; Cu 2.51 -2.33 6.51; Cu -2.55 -2.33 6.51; Cu -0.02 6.10 4.15; Cu 1.25 -5.27 -5.11; Cu -1.28 -5.27 -5.11; Cu 1.25 1.47 -7.46; Cu -1.28 1.47 -7.46; Cu -0.02 3.58 -6.88; Cu -0.03 1.04 7.72; Cu -0.02 -5.72 5.31; Cu 1.24 3.13 7.08; Cu -1.29 3.13 7.08; Cu -0.02 -4.01 -6.89; Cu -0.02 -0.66 -8.04; Cu 2.51 3.58 -6.89; Cu -2.55 3.58 -6.89; Cu 2.50 1.04 7.72; Cu -2.55 1.04 7.72; Cu -0.02 5.25 6.51; Cu 2.51 -0.66 -8.04; Cu -2.55 -0.66 -8.04; Cu 1.24 -4.46 7.09; Cu -1.29 -4.46 7.09; Cu 1.24 -1.06 8.32; Cu -1.29 -1.05 8.32; Cu 3.78 1.46 -7.46; Cu -3.81 1.46 -7.46; Cu 1.25 5.66 -6.25; Cu -1.28 5.66 -6.25; Cu 1.24 -2.75 -8.67; Cu -1.29 -2.75 -8.67; Cu 3.77 -1.06 8.32; Cu -3.82 -1.05 8.32; Cu -0.01 -7.41 -5.67; Cu -0.03 -3.19 8.85; Cu -0.02 2.74 -9.27; Cu 2.50 -3.19 8.84; Cu -2.55 -3.19 8.84; Cu 1.24 2.28 9.49; Cu -1.29 2.28 9.49; Cu -0.03 4.40 8.84; Cu 1.24 0.61 -9.79; Cu -1.29 0.61 -9.79; Cu 2.51 2.74 -9.27; Cu -2.55 2.74 -9.27; Cu 1.24 4.83 -8.67; Cu -1.29 4.83 -8.66; Cu -0.03 -6.55 7.72; Cu -0.03 0.23 10.14; Cu 2.50 0.23 10.14; Cu -0.02 -4.84 -9.27; Cu -2.56 0.23 10.14; Cu 3.77 0.61 -9.79; Cu -3.82 0.61 -9.79; Cu -0.03 -1.51 -10.44; Cu -0.02 6.92 -8.03; Cu 2.50 -1.51 -10.44; Cu -2.56 -1.51 -10.44; Cu 1.23 -1.94 10.65; Cu -1.29 -1.94 10.65; Cu 1.24 -5.30 9.49; Cu -1.29 -5.31 9.49; Cu 1.23 -3.56 -11.09; Cu -0.03 3.59 11.15; Cu -1.29 -3.56 -11.09; Cu -0.03 1.85 -11.60; Cu -0.03 -3.99 11.15; Cu 1.23 4.02 -11.09; Cu -1.29 4.02 -11.09; Cu 2.50 3.59 11.15; Cu -2.56 3.59 11.15; Cu 2.50 1.85 -11.60; Cu -2.56 1.85 -11.60; Cu -0.03 6.07 -10.44; Cu 1.23 5.64 10.65; Cu -1.29 5.64 10.65; Cu 1.23 -0.20 -12.10; Cu -1.29 -0.20 -12.10; Cu -0.03 -7.36 10.14; Cu 3.76 -0.20 -12.10; Cu -3.82 -0.20 -12.10; Cu -0.03 -5.74 -11.60"}, "run_times": ["relaxations with the learned potential PET-MAD, which propose the guest's sites, 4 runs (108 to 160 atoms): 87 to 478 s each on 16 vCPUs (AMD EPYC, Intel Xeon).", "r²SCAN relaxation, 4 runs (108 to 160 atoms): 95 to 235 s each on 8 vCPUs (AMD EPYC).", "r²SCAN single point, with a search for lower electronic states, in the DFT code (108 atoms): 354 s on 16 vCPUs (AMD EPYC).", "r²SCAN single point, with a search for lower electronic states, in the DFT code, 4 runs (109 to 161 atoms): 40 to 85 s each on one H100.", "r²SCAN single point, with a search for lower electronic states, in the DFT code, 8 runs (108 to 161 atoms): 35 to 70 s each on one H200.", "PBEsol stresses of the perfect crystal, for its lattice, in the DFT code (1 atoms): 4 s on 16 vCPUs (AMD EPYC).", "PBEsol single point, with a search for lower electronic states, in the DFT code, 2 runs (108 to 109 atoms): 428 to 594 s each on 8 vCPUs (AMD EPYC).", "RPBE stresses of the perfect crystal, for its lattice, in the DFT code (1 atoms): 5 s on 16 vCPUs (AMD EPYC).", "RPBE single point, with a search for lower electronic states, in the DFT code, 2 runs (108 to 109 atoms): 426 to 596 s each on 8 vCPUs (AMD EPYC).", "r²SCAN relaxation, 14 runs (160 to 161 atoms): 10 to 21 s each on one H100.", "r²SCAN relaxation, 4 runs (160 to 161 atoms): 12 to 15 s each on one H200.", "PBEsol single point, with a search for lower electronic states, in the DFT code (161 atoms): 26 s on one H200.", "PBEsol single point, with a search for lower electronic states, in the DFT code, 3 runs (160 to 161 atoms): 32 to 43 s each on one H100.", "RPBE single point, with a search for lower electronic states, in the DFT code, 2 runs (160 to 161 atoms): 25 to 26 s each on one H200.", "r²SCAN relaxation (159 atoms): 669 s on 16 vCPUs (Intel Xeon).", "RPBE single point, with a search for lower electronic states, in the DFT code, 2 runs (160 to 161 atoms): 40 to 41 s each on one H100."]}